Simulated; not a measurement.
{"formula": "Ni6GaGe", "space_group": "Fm-3m", "property": "Bader charges", "method": {"name": "r²SCAN, with Bader's analysis of the density", "program": "our DFT code", "known_error": "In our tests on over 100 crystals, our DFT code's and VASP's mean charges of an element differed by 0.01 e in the median, and by about 0.3 e at most, in perchlorates, where our DFT code's match a calculation with all the electrons."}, "notes": ["A Bader charge is not an oxidation state: in a salt it's usually smaller, and in an alloy it also counts how the atoms share the space.", "Our own script averages the atoms' charges, and gives any maximum of the density on a bond between two like atoms of a non-metal or metalloid to those atoms.", "Electrons between the atoms, as in an electride, count as an atom's unless the density has a maximum there."], "caution": "The crystal's structure or ground state is in some doubt; see the notes after the results.", "structure": {"cell": {"a": 7.07}, "sites": [["Ni", "24d", 0, 0.25, 0.25], ["Ga", "4a", 0, 0, 0], ["Ge", "4b", 0.5, 0.5, 0.5]], "relaxed_in": "r²SCAN", "starting_structure": "a guess, made by putting other elements into another crystal's structure, and relaxing or resizing it with learned potentials"}, "values": {"mean_charges_e": {"Ni": -0.11, "Ga": 0.45, "Ge": 0.23}, "mean_basin_volumes_Å3": {"Ni": 10.9, "Ga": 10.9, "Ge": 12.3}}, "ground_state": {"method": "r²SCAN", "program": "our DFT code", "energy_above_hull_meV_per_atom": 1, "magnetic_order": "ferromagnetic"}, "notes_on_the_results": {"notes": ["The remaining notes are on the crystal's structure and ground state.", "DFT often gives a metal weak moments that the real one lacks, so this one's may not be real."]}, "run_times": {"this_property": ["Our DFT code, r²SCAN single point with Bader charges (8 atoms, 1,024 k-points, spin-polarised): 59 s on 4 vCPUs (Intel Xeon)."]}}